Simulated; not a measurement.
{"formula": "LiLuF4", "space_group": "I4_1/a", "property": "relaxed structure and ground state", "method": {"name": "r²SCAN+D4", "program": "dft", "in_general": "The crystal is relaxed with density functional theory in a plane-wave PAW code, using r²SCAN+D4, with spin. That is r²SCAN, a meta-GGA functional, with the D4 correction for dispersion forces. DFT starts from a learned potential's guess (PET-MAD or PET-OMat) where that lies near the starting structure, and from the starting structure too where the guess goes far. A few collinear magnetic orders are tried wherever a moment survives, and the relaxation keeps the starting symmetry unless such an order lowers it. All this is at 0 K, for perfectly ordered crystals, without zero-point energy, spin–orbit coupling or a Hubbard U. D4 adds an attraction between pairs of atoms, whose strength goes by their elements, their numbers of neighbours and their estimated charges, and a term for triples. For many elements the pairs' strength can change abruptly with the number of neighbours, which put steps of up to 40 meV per atom in the energies of their measured crystals as we scaled the cells. Such steps turned up with Be, Na, Mg, K, Ca, Cr, Mn, Fe, Co, Ni, Rb, Sr, Tc, Ru, Pd, In, Sn, Cs, Ba, Eu, Re, Os, Tl and Pb, though seldom with some of them. Smaller ones, of up to about 7 meV per atom, also turned up with some of the other elements, most often Mo and W."}, "caution": "Some of these results are doubtful; see the notes after them.", "values": {"volume_Å3_per_atom": 11.37, "density_g_per_cm3": 6.28, "formation_energy_eV_per_atom": -4.035, "band_gap_eV": 8.06, "least_direct_gap_eV": 8.09, "magnetic_order": "none"}, "structure": {"origin_choice": 2, "cell": {"a": 5.098, "c": 10.497}, "sites": [["Li", "4a", 0, 0.25, 0.125], ["Lu", "4b", 0, 0.25, 0.625], ["F", "16f", 0.1664, 0.0324, 0.7941]], "relaxed_in": "r²SCAN+D4", "starting_structure": "a guess, made by putting other elements into another crystal's structure, and relaxing or resizing it with learned potentials", "before_relaxation": {"space_group": "I4_1/a", "origin_choice": 2, "cell": {"a": 5.132, "c": 10.507}, "sites": [["Li", "4a", 0, 0.25, 0.125], ["Lu", "4b", 0, 0.25, 0.625], ["F", "16f", 0.1673, 0.0328, 0.7937]]}}, "notes_on_the_results": {"notes": ["Relaxed LiLuF₄: space group I4_1/a, 12 atoms in the primitive cell, 11.37 Å³ per atom, 6.28 g/cm³", "Neighbours: Li has 4 F at 1.87 Å [LiF₄ tetrahedron, angles 102 to 126°]. Lu has 8 F (4 at 2.20 and 4 at 2.26 Å) [LuF₈ triangular dodecahedron]. F has 1 Li at 1.87 Å and 2 Lu at 2.20 and 2.26 Å. The shortest Li–Lu distance is 3.60 Å, Li–Li 3.66 Å and Lu–Lu 3.66 Å.", "Formation energy: −4.035 eV per atom, from bcc Li (space group Im-3m), hcp Lu (space group P6_3/mmc, ferromagnetic in r²SCAN+D4, unlike the real metal; the moments lower it by about 25 meV per atom) and F₂ molecules.", "r²SCAN puts Lu's filled 4f levels above fluorine's 2p band, so a fluoride's gap can be too narrow in r²SCAN. In our tests two Lu fluorides' gaps lay 1.2 to 1.3 eV under those with Y in place of Lu, against HSE06's 0.2 to 0.3.", "Magnetism: no moments survive from a start with parallel spins.", "Band gap (r²SCAN+D4): 8.06 eV, indirect, from a point near k = (0.53, 0.19, 0) to Γ. The least direct gap is 8.09 eV, at Γ. Here k is in the reciprocal axes of the conventional cell."], "on_the_method": {"caveats": ["r²SCAN puts Lu's filled 4f levels above fluorine's 2p band, so a fluoride's gap can be too narrow in r²SCAN. In our tests two Lu fluorides' gaps lay 1.2 to 1.3 eV under those with Y in place of Lu, against HSE06's 0.2 to 0.3."]}}, "run_times": {"this_calculation": ["The learned potential PET-MAD, first guess at the structure, which DFT may not use (12 atoms): 15 s on 4 vCPUs (Intel Xeon).", "r²SCAN+D4 single point, 2 runs (12 atoms): 7 s (300 k-points) and 14 s (75 k-points, spin-polarised) on 4 vCPUs.", "r²SCAN+D4 relaxation (12 atoms, 75 k-points, 5 steps): 8 s on 4 vCPUs (AMD EPYC).", "r²SCAN+D4 single point with band energies, 2 runs (12 atoms, 75 k-points): 11 s (bands at 13 k-points) and 12 s (bands at 81 k-points) on 4 vCPUs.", "Together these used 4.5 vCPU-minutes."]}}